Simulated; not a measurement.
{"formula": "Cd2(BO3)F", "space_group": "Pnma", "property": "effective masses", "method": {"name": "r²SCAN without spin–orbit coupling or phonons, as the bare bands' conductivity masses, averaged over each edge's carriers at 300 K", "program": "The DFT code and BoltzTraP2 26.3.1", "known_error": "We have no test on bands as narrow as its holes', whose masses depend strongly on the functional, and whose real carriers often hop as small polarons, while in our tests the electrons' masses of 12 semiconductors were 8% off HSE06's."}, "notes": ["A carrier's mass is the harmonic mean over directions.", "The distance to the next band is the least at one k-point, among the states within 0.1 eV of the edge.", "The remaining notes are on the crystal's structure and ground state.", "The gap of an oxide of Zn, Cd, In or tetravalent Sn in r²SCAN is often half the real one."], "structure": {"cell": {"a": 10.162, "b": 3.485, "c": 9.778}, "sites": [["Cd", "4c", 0.0855, 0.25, 0.1739], ["Cd", "4c", 0.1371, 0.25, 0.582], ["B", "4c", 0.1882, 0.25, 0.8689], ["O", "4c", 0.0549, 0.25, 0.8433], ["O", "4c", 0.2343, 0.25, 0.0025], ["O", "4c", 0.2749, 0.25, 0.7597], ["F", "4c", 0.0074, 0.25, 0.3932]], "relaxed_in": "r²SCAN", "starting_structure": "a guess, made by putting other elements into another crystal's structure, and relaxing or resizing it with learned potentials"}, "values": {"electron_mass_mₑ": 0.4, "electron_masses_by_direction_mₑ": {"along c": 0.39, "along a": 0.4, "along b": 0.42}, "electron_density_of_states_mass_mₑ": 0.4, "effective_density_of_conduction_states_at_300_K_per_cm3": 6.3e+18, "conduction_bottom_at": "Γ", "distance_to_the_next_conduction_band_eV": 1.67, "hole_mass_mₑ": 3.2, "hole_masses_by_direction_mₑ": {"along a": 2.3, "along c": 2.3, "along b": 17}, "hole_density_of_states_mass_mₑ": 4.6, "effective_density_of_valence_states_at_300_K_per_cm3": 2.5e+20, "valence_top_at": "Γ", "distance_to_the_next_valence_band_eV": 0.08}, "ground_state": {"method": "r²SCAN", "program": "dft", "energy_above_hull_meV_per_atom": 0, "magnetic_order": "none"}, "run_times": {"this_property": ["r²SCAN single point with band energies, 6 runs (28 atoms, 32 k-points): from 14 s (bands at 36 k-points) to 67 s (bands at 190 k-points) on 16 vCPUs (Intel Xeon), summing to 4.8 min.", "BoltzTraP2, band interpolation and Boltzmann transport (28 atoms, 6 bands, 549 irreducible k-points): 17 s on 4 vCPUs (AMD EPYC).", "Together these used 79 vCPU-minutes."]}}